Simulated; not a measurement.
{"formula": "Ba3Sc2MoO9", "space_group": "P-3m1", "property": "Bader charges", "method": {"name": "r²SCAN, with Bader's analysis of the density", "program": "our DFT code", "known_error": "In our tests on over 100 crystals, our DFT code's and VASP's mean charges of an element differed by 0.01 e in the median, and by about 0.3 e at most, in perchlorates, where our DFT code's match a calculation with all the electrons."}, "notes": ["Sites are numbered by element in the order of the structure's list, and are given only where an element's atoms differ by 0.05 e or more.", "A Bader charge is not an oxidation state: in a salt it's usually smaller, and in an alloy it also counts how the atoms share the space.", "Our own script averages the atoms' charges, and gives any maximum of the density on a bond between two like atoms of a non-metal or metalloid to those atoms.", "The remaining notes are on the crystal's structure and ground state.", "The gap in r²SCAN is typically 20 to 30% too narrow, by our tests."], "values": {"mean_charges_e": {"Ba": 1.59, "Sc": 2.07, "Mo": 2.85, "O": -1.31}, "charges_of_unlike_sites_e": {"O1": -1.39, "O2": -1.26}, "mean_basin_volumes_Å3": {"Ba": 21.8, "Sc": 8.3, "Mo": 8.3, "O": 13.2}}, "structure": {"cell": {"a": 5.819, "c": 7.14}, "sites": [["Ba", "1a", 0, 0, 0], ["Ba", "2d", "1/3", "2/3", 0.326], ["Sc", "2d", "1/3", "2/3", 0.8433], ["Mo", "1b", 0, 0, 0.5], ["O", "3e", 0.5, 0, 0], ["O", "6i", 0.157, 0.843, 0.6545]], "relaxed_in": "r²SCAN", "starting_structure": "a guess, made by putting other elements into another crystal's structure, and relaxing or resizing it with learned potentials"}, "ground_state": {"method": "r²SCAN", "program": "our DFT code", "energy_above_hull_meV_per_atom": 0, "magnetic_order": "none"}, "run_times": {"this_property": ["Our DFT code, r²SCAN single point with Bader charges (15 atoms, 243 k-points): 20 s on 4 vCPUs (AMD EPYC)."]}}